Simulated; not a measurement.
{"property": "wetting of a surface by a metal: the energies of its first pseudomorphic layers", "metal": "Re", "substrate": "Al(100)", "series": ["Whole layers on Al(100), by the metal", "Whole layers of Re, by the substrate"], "slab": "The slab was cut from the bulk crystal, and its lowest 2 atoms are held. Its cell has 9 atoms.", "method": "Plane-wave PAW DFT, with a dipole correction, a 17×17 k-mesh and 0.15 eV of Gaussian smearing, from which the energies are extrapolated to none. r²SCAN+rVV10 (cutoff 450 eV) chose the structures. PBEsol (420 eV), rev-vdW-DF2 (420 eV) and RPBE (420 eV) relaxed those again wherever they give a value, with no wider search. Each of these has its own lattice constant. In the DFT code each final energy had a search for lower electronic states with collinear spins, which doesn't try every magnetic order. There is no spin–orbit, zero-point or thermal term, and no vibrations were calculated. The free atom is in each method's lowest state, which needn't be the real atom's.", "search": "Each layer has one atom in the face's smallest cell. It was relaxed from each deep hollow of the best stack so far. Each method then relaxed the best again from a shifted start with no symmetry, while the other places may be saddles. The buried layer began as the first, with its atom and the substrate's top one swapped. The face's smallest cell allows nothing with a longer period, such as a slightly denser or looser layer, a dislocation, a ripple, or an alloy or antiferromagnetic order within a layer, any of which could lie lower. The clean face is unreconstructed too, which favours wetting where the real one reconstructs.", "definitions": "A layer's energy is the best stack's with it less the best without it, for each atom, over the unstrained bulk metal. If the first is negative, a whole layer is lower than large islands on this bare surface, so the metal wets it in equilibrium. If it's positive, this pseudomorphic layer alone doesn't wet.", "known_errors": "This method missed our own mark against measurements. In r²SCAN+rVV10 the first layer's sign gave the observed growth in 29 of 35 pairs, and wrongly said 'wets' in 1 and 'does not wet' in 5, while guessing that metals alone are wetted gets 29. Most of the latter misses are cobalt's. Real growth needn't be in equilibrium, and no nitride or carbide was among those pairs. On twelve of their own faces, metals' layers, which should be zero, were within 0.04 eV of it (about 1% of their cohesive energies). The smallest cell can hold a layer that isn't stable. Growing a stack layer by layer can miss a lower one. ", "layers'_energies_over_the_bulk_metal_eV": {"layer 1": {"r²SCAN+rVV10": 1.65, "PBEsol": 1.68, "rev-vdW-DF2": 1.66, "RPBE": 1.5}, "layer 2": {"r²SCAN+rVV10": -0.37, "PBEsol": -0.45, "rev-vdW-DF2": -0.43, "RPBE": -0.44}, "layer 3": {"r²SCAN+rVV10": 0.26, "PBEsol": 0.32, "rev-vdW-DF2": 0.32, "RPBE": 0.31}}, "agreement_on_the_sign": {"layer 1": "all 4 methods agree", "layer 2": "all 4 methods agree", "layer 3": "all 4 methods agree"}, "first_layer's_change_of_the_surface_energy_J_per_m2": {"r²SCAN+rVV10": 3.32, "PBEsol": 3.34, "rev-vdW-DF2": 3.25, "RPBE": 2.92}, "first_layer's_binding_against_free_atoms_eV": {"r²SCAN+rVV10": 6.31, "PBEsol": 7.1, "rev-vdW-DF2": 6.42, "RPBE": 5.54}, "first_layer_buried_under_the_substrate's_top_layer_over_lying_on_it_eV": {"r²SCAN+rVV10": -1.36, "PBEsol": -1.39, "rev-vdW-DF2": -1.36, "RPBE": -1.23}, "free_atom's_unpaired_electrons": {"r²SCAN+rVV10": 5.0, "PBEsol": 5.0, "rev-vdW-DF2": 5.0, "RPBE": 5.0}, "bulk_metal_cohesive_energy_eV": {"r²SCAN+rVV10": 7.96, "PBEsol": 8.79, "rev-vdW-DF2": 8.08, "RPBE": 7.04}, "in_r²SCAN+rVV10": {"surface_cell_ang": [[2.821, 0.0], [0.0, 2.821]], "bulk_metal": "hcp, with a = 2.752 Å and c = 4.453 Å", "principal_strains_of_the_layers_percent": {"against fcc (100) at the same volume per atom": [2.8, 2.8]}, "clean_slab": {"work_function_eV": 4.38}, "with 1 layer": {"neighbours_beneath_from_the_first_layer_up": ["4 Al at 2.66 Å, and straight above Al at a depth of 3.84 Å"], "Hirshfeld_moments_from_the_first_layer_up_muB": [0.24], "top_layer's_d_band_centre_within_-10_to_8_eV_of_the_Fermi_level_eV": -0.78, "work_function_eV": 5.3, "atoms_ang": ["Al 0.000 0.000 2.000", "Al 1.410 1.410 3.995", "Al 0.000 0.000 5.993", "Al 1.410 1.410 7.978", "Al 0.000 0.000 9.975", "Al 1.410 1.410 11.966", "Al 0.000 0.000 13.942", "Al 1.410 1.410 15.967", "Al 0.000 0.000 18.044", "Re 1.410 1.410 19.805"]}, "with 2 layers": {"neighbours_beneath_from_the_first_layer_up": ["4 Al at 2.71 Å, and straight above Al at a depth of 3.90 Å", "4 Re at 2.56 Å, and straight above Al at a depth of 3.44 Å"], "Hirshfeld_moments_from_the_first_layer_up_muB": [0.0, 0.0], "top_layer's_d_band_centre_within_-10_to_8_eV_of_the_Fermi_level_eV": -0.67, "work_function_eV": 4.44, "atoms_ang": ["Al 0.000 0.000 2.000", "Al 1.410 1.410 3.995", "Al 0.000 0.000 5.989", "Al 1.410 1.410 7.973", "Al 0.000 0.000 9.970", "Al 1.410 1.410 11.955", "Al 0.000 0.000 13.938", "Al 1.410 1.410 15.952", "Al 0.000 0.000 18.018", "Re 1.410 1.410 19.853", "Re 2.821 2.821 21.454"]}, "with 3 layers": {"neighbours_beneath_from_the_first_layer_up": ["4 Al at 2.68 Å, and straight above Al at a depth of 3.88 Å", "4 Re at 2.70 Å, and straight above Al at a depth of 3.62 Å", "4 Re at 2.65 Å, and straight above Re at a depth of 3.58 Å"], "Hirshfeld_moments_from_the_first_layer_up_muB": [0.0, 0.0, 0.0], "top_layer's_d_band_centre_within_-10_to_8_eV_of_the_Fermi_level_eV": -0.79, "work_function_eV": 4.81, "atoms_ang": ["Al 0.000 0.000 2.000", "Al 1.410 1.410 3.995", "Al 0.000 0.000 5.997", "Al 1.410 1.410 7.985", "Al 0.000 0.000 9.989", "Al 1.410 1.410 11.982", "Al 0.000 0.000 13.970", "Al 1.410 1.410 15.982", "Al 0.000 0.000 18.068", "Re 1.410 1.410 19.862", "Re 2.821 2.821 21.689", "Re 4.232 4.232 23.440"]}, "with the buried layer": {"top_atoms_ang": ["Al 0.000 0.000 13.922", "Al 1.410 1.410 15.990", "Re 0.000 0.000 17.737", "Al 1.410 1.410 19.475"]}}, "run_times": ["r²SCAN+rVV10 relaxation of a bulk metal in the DFT code, 2 runs (1 to 2 atoms): 7 to 15 s each on 8 vCPUs (AMD EPYC).", "r²SCAN+rVV10 relaxation of a clean slab (9 atoms): 28 s on 16 vCPUs (AMD EPYC).", "r²SCAN+rVV10 relaxation of whole layers, with the search for lower states, in the DFT code, 4 runs (10 to 12 atoms): 90 to 144 s each on 8 vCPUs (AMD EPYC).", "r²SCAN+rVV10 relaxation of whole layers from a shifted start, with no symmetry, in the DFT code, 8 runs (10 to 12 atoms): 63 to 159 s each on 8 vCPUs (AMD EPYC).", "PBEsol relaxation of a bulk metal in the DFT code, 2 runs (1 to 2 atoms): 5 to 9 s each on 8 vCPUs (AMD EPYC).", "PBEsol relaxation of a clean slab (9 atoms): 7 s on 16 vCPUs (AMD EPYC).", "PBEsol relaxation of whole layers, with the search for lower states, in the DFT code, 4 runs (10 to 12 atoms): 46 to 75 s each on 8 vCPUs (AMD EPYC).", "PBEsol relaxation of whole layers from a shifted start, with no symmetry, in the DFT code, 4 runs (10 to 12 atoms): 30 to 77 s each on 8 vCPUs (AMD EPYC).", "rev-vdW-DF2 relaxation of a bulk metal in the DFT code, 2 runs (1 to 2 atoms): 6 to 11 s each on 8 vCPUs (AMD EPYC).", "rev-vdW-DF2 relaxation of a clean slab (9 atoms): 8 s on 16 vCPUs (AMD EPYC).", "rev-vdW-DF2 relaxation of whole layers, with the search for lower states, in the DFT code, 4 runs (10 to 12 atoms): 46 to 95 s each on 8 vCPUs (AMD EPYC, Intel Xeon).", "rev-vdW-DF2 relaxation of whole layers from a shifted start, with no symmetry, in the DFT code, 4 runs (10 to 12 atoms): 35 to 73 s each on 8 vCPUs (AMD EPYC).", "RPBE relaxation of a bulk metal in the DFT code, 2 runs (1 to 2 atoms): 6 to 8 s each on 8 vCPUs (AMD EPYC).", "RPBE relaxation of a clean slab (9 atoms): 6 s on 16 vCPUs (AMD EPYC).", "RPBE relaxation of whole layers, with the search for lower states, in the DFT code, 4 runs (10 to 12 atoms): 47 to 84 s each on 8 vCPUs (AMD EPYC).", "RPBE relaxation of whole layers from a shifted start, with no symmetry, in the DFT code, 4 runs (10 to 12 atoms): 37 to 137 s each on 8 vCPUs (AMD EPYC).", "r²SCAN+rVV10 single point of a clean slab, with the search for lower states, in the DFT code (9 atoms): 28 s on 16 vCPUs (AMD EPYC).", "r²SCAN+rVV10 states of a free atom in the DFT code (1 atoms): 34 s on 8 vCPUs (AMD EPYC).", "PBEsol single point of a clean slab, with the search for lower states, in the DFT code (9 atoms): 17 s on 16 vCPUs (AMD EPYC).", "PBEsol states of a free atom in the DFT code (1 atoms): 11 s on 8 vCPUs (AMD EPYC).", "rev-vdW-DF2 single point of a clean slab, with the search for lower states, in the DFT code (9 atoms): 21 s on 16 vCPUs (AMD EPYC).", "rev-vdW-DF2 states of a free atom in the DFT code (1 atoms): 17 s on 8 vCPUs (AMD EPYC).", "RPBE single point of a clean slab, with the search for lower states, in the DFT code (9 atoms): 20 s on 16 vCPUs (AMD EPYC).", "RPBE states of a free atom in the DFT code (1 atoms): 10 s on 8 vCPUs (AMD EPYC)."]}